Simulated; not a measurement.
{"title": "Diffusion of Ni through NbB₂, as an interstitial", "series": ["Guests in NbB₂, between the sites", "Ni in conducting borides, oxides and phosphides, between the sites"], "method": "Plane-wave PAW DFT in our DFT code, in a neutral periodic cell of the ideal crystal, of fixed size, at 0 K, with no zero-point energy or spin–orbit coupling. The learned potential PET-OMat-S 1.0 proposed starting structures, and gives none of the values. r²SCAN relaxed them with quicker settings: a 2×2×2 k-mesh, a smearing of 0.2 eV, coarser grids, larger cores for a host's late metals, and plane waves that fade out around 390 eV. r²SCAN's energies are single points at those structures, on a 6×6×5 mesh (interpolated from a coarser one) with that cutoff at 510 eV and a search for lower electronic and magnetic states, and are extrapolated from a smearing of 0.1 eV to none. PBEsol, RPBE and optB86b-vdW gave single points on the coarse mesh, with spin only where r²SCAN has moments and with those structures stretched to each one's own lattice, and take r²SCAN's correction for the mesh. HSE06 did likewise at r²SCAN's lattice, for r²SCAN's lowest form and highest saddle alone, though a hybrid on so coarse a mesh is unreliable in a conductor.", "search": "The potential found 17 forms and tried 73 paths between them. r²SCAN then made 25 relaxations, screened the saddles that could matter by single points, and made 9 climbing-image elastic bands, from bent starts. No saddle's vibrations were calculated. The search lets the guest push out a host atom that stays near, but adds no other defect to the ideal crystal. This is diffusion through the perfect lattice, while in a real film grain boundaries are often much faster.", "definitions": "The migration barrier is the highest saddle of the lowest path found on which the guest can travel without end, over the defect's lowest form. The highest saddle over the guest's own element is the solution energy plus the barrier. The guest comes from face-centred cubic Ni, whose atoms' moments, in μB, are 0.7 in r²SCAN, 0.6 in PBEsol, 0.7 in RPBE and 0.6 in optB86b-vdW. A relaxation volume is by how much the defect would swell the crystal at a fixed shape (which the bulk modulus also assumes), and directions are on the conventional cell's three axes.", "known_errors": "Interstitials' barriers in compounds haven't been checked against measurements. In tests, a final mesh 1.6 times as dense moved 9 barriers by 0.01 eV on average (0.4% of their size, and 0.03 eV at most), and 21 vacancies' formation energies by 0.03 eV on average (1.4% of their size, and 0.13 eV at most). Cells of twice the size moved 14 barriers by 0.09 eV on average (3.0% of their size, and 0.39 eV at most), and 12 vacancies' formation energies by 0.07 eV on average (2.3% of their size, and 0.29 eV at most). VASP in our DFT code's place moved 7 barriers by 0.01 eV on average (0.3% of their size, and 0.02 eV at most), and 4 vacancies' formation energies by 0.01 eV on average (0.3% of their size, and 0.02 eV at most). The search can miss a lower path or form. Of 53 routes that a test searched again, twice as hard and with other potentials, 4 ended with a saddle or a resting form over 0.1 eV lower, and 2 with one that much higher, by up to 23% of the barrier. ", "host": {"name": "NbB₂", "structure": "AlB₂ type", "space_group": "P6/mmm (191)", "r²SCAN lattice constants, Å": [3.102, 3.102, 3.324], "r²SCAN bulk modulus, GPa": 297, "supercell": "192 sites, at least 12.41 Å from their images", "formation energy, eV per atom": {"r²SCAN": -0.75, "PBEsol": -0.79, "RPBE": -0.71, "optB86b-vdW": -0.74}, "r²SCAN mean Bader charges, e": {"Nb": 1.42, "B": -0.71}}, "values": {"migration barrier, eV": {"r²SCAN": 2.43, "PBEsol": 2.31, "RPBE": 2.38, "optB86b-vdW": 2.31, "HSE06": 2.49}, "solution energy, eV": {"r²SCAN": 4.54, "PBEsol": 4.69, "RPBE": 4.53, "optB86b-vdW": 4.54}, "highest saddle over the guest's own element, eV": {"r²SCAN": 6.97, "PBEsol": 6.99, "RPBE": 6.92, "optB86b-vdW": 6.85}, "directions": "That barrier is for travel within the (0 0 1) plane or any equivalent.", "migration barrier in all three dimensions, eV": {"r²SCAN": 2.62, "PBEsol": 2.47, "RPBE": 2.56, "optB86b-vdW": 2.51}, "with the guest never resting on a host atom's site": {"lowest such form over the lowest of all, eV": {"r²SCAN": 2.21, "PBEsol": 2.12, "RPBE": 2.19, "optB86b-vdW": 2.12}, "migration barrier from that form, eV": {"r²SCAN": 0.22, "PBEsol": 0.19, "RPBE": 0.19, "optB86b-vdW": 0.2}}, "agreement": "r²SCAN, PBEsol, RPBE and optB86b-vdW put the migration barrier from 2.31 to 2.43 eV, a spread of 5% of r²SCAN's value."}, "rates": {"about": "Each is log₁₀ of a rate in s⁻¹, as ν exp(−E/kT) with that functional's energy. ν is 4.1 THz, the frequency in a sine-shaped well of the limiting hop's r²SCAN height, length and mass. That leaves out the entropy and the number of equivalent hops, which can add two or more decades, and an error of 0.1 eV is 0.75 decades at 400 °C.", "one interstitial's passages over the highest saddle": {"100 °C": {"r²SCAN": -20.2, "PBEsol": -18.5, "RPBE": -19.6, "optB86b-vdW": -18.6}, "400 °C": {"r²SCAN": -5.6, "PBEsol": -4.7, "RPBE": -5.2, "optB86b-vdW": -4.7}, "800 °C": {"r²SCAN": 1.2, "PBEsol": 1.8, "RPBE": 1.4, "optB86b-vdW": 1.8}}}, "the lowest form, in r²SCAN": {"form": "The guest is on a site of B, 0.08 Å from its centre. Empty or shared site: B (1.7 Å from the guest). An atom of B (2.0 Å from the guest) lies off the sites, 1.54 Å from an atom of B. An atom of B (2.0 Å from the guest) lies off the sites, 1.54 Å from an atom of B.", "guest's nearest atoms' distances, Å": {"B": [1.93, 1.93, 1.97, 1.97]}, "guest's moment, μB": 0.0, "relaxation volume, Å³": 16.4, "atoms around the guest (x y z from it, Å)": "B -1.64 -1.02 0.00; B 1.64 -1.02 0.00; B 0.00 1.81 -0.77; B 0.00 1.81 0.77; Nb 0.00 -1.90 1.73; Nb 0.00 -1.90 -1.73; Nb -1.64 0.81 1.83; Nb -1.64 0.81 -1.83; Nb 1.64 0.81 1.83; Nb 1.64 0.81 -1.83; B 1.44 2.58 0.00; B -1.44 2.58 0.00; B -3.11 -0.08 0.00; B 3.11 -0.08 0.00; B 1.56 -2.77 0.00; B -1.56 -2.77 0.00; B 0.00 -0.08 3.35; B 0.00 -0.08 -3.35; B -3.05 1.71 0.00; B 3.05 1.71 0.00"}, "the highest saddle, in r²SCAN": {"on a hop in which": "the guest moves 1.01 Å", "guest's nearest atoms' distances, Å": {"B": [1.89, 1.93, 2.15, 2.22], "Nb": [2.12, 2.12, 2.34]}, "guest's Bader charge, e": -0.38, "guest's Bader volume, Å³": 9.3, "guest's moment, μB": 0.0, "relaxation volume, Å³": 16.9, "atoms around the guest (x y z from it, Å)": "B 0.00 -0.39 1.85; B 0.00 -0.39 -1.89; Nb -2.00 0.71 -0.08; Nb 2.00 0.71 -0.08; B 0.00 1.41 1.62; B 0.00 1.40 -1.71; Nb 0.00 -2.34 -0.08; B -1.57 -1.24 1.63; B 1.57 -1.24 1.63; B -1.58 -1.25 -1.76; B 1.58 -1.25 -1.76; Nb 0.00 3.21 -0.06; B -1.57 2.33 1.63; B 1.57 2.33 1.63; B -1.57 2.33 -1.75; B 1.57 2.33 -1.75"}, "path": {"about": "Energies here are r²SCAN's with the quicker settings, over form A, which is the lowest with the final ones. These hops can be repeated without end, and each round advances the guest by 1.55 Å along [1 0 0] on average.", "forms": {"A": {"energy, eV": 0.0, "form": "The guest is on a site of B, 0.08 Å from its centre. Empty or shared site: B (1.7 Å from the guest). An atom of B (2.0 Å from the guest) lies off the sites, 1.54 Å from an atom of B. An atom of B (2.0 Å from the guest) lies off the sites, 1.54 Å from an atom of B."}, "B": {"energy, eV": 2.25, "form": "The guest lies off the sites, 1.18 Å from the nearest."}, "C": {"energy, eV": 2.35, "form": "The guest lies off the sites, 1.55 Å from the nearest."}}, "hops": [{"from": "B", "to": "C", "in which": "the guest moves 1.01 Å", "top, eV": 2.47}, {"from": "C", "to": "B", "in which": "the guest moves 1.01 Å", "top, eV": 2.47}]}, "notes_on_the_results": {"doubts": ["In r²SCAN this ideal crystal would gain by forming vacancies at any chemical potentials, so a real one probably differs from it, and nothing is given for an equilibrium."]}, "run_times": ["r²SCAN relaxation of the perfect supercell, in our DFT code (192 atoms): 84 s on 16 vCPUs (AMD EPYC).", "r²SCAN single points at the full cutoff, on the fine mesh with a search for lower electronic states, and on the coarse mesh, in our DFT code, 5 runs (192 to 193 atoms): 483 to 2,299 s each on 32 vCPUs (AMD EPYC, AMD EPYC 9755, Intel Xeon).", "single points in PBEsol, RPBE, optB86b-vdW, in our DFT code, 2 runs (192 to 193 atoms): 372 to 2,214 s each on 8 vCPUs (Intel Xeon).", "relaxations of a reference crystal or molecule in each functional, in our DFT code, 8 runs (1 to 36 atoms): 7 to 52 s each on 8 vCPUs (AMD EPYC).", "a search for forms and paths with the learned potential PET-OMat-S 1.0, which only proposes structures (193 atoms): 1,736 s on 8 vCPUs (AMD EPYC).", "a stretch of the search for the lowest path, which is many r²SCAN relaxations and elastic bands, in our DFT code, 4 runs (193 atoms): 1,995 to 5,976 s each on 16 vCPUs (AMD EPYC, Intel Xeon).", "single points in HSE06, in our DFT code (193 atoms): 71 s on one H100."]}